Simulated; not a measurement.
{"formula": "Li2ThS3", "space_group": "C2/m", "property": "effective masses", "method": {"name": "r²SCAN without spin–orbit coupling or phonons, as the bare bands' conductivity masses, averaged over each edge's carriers at 300 K", "program": "The DFT code and BoltzTraP2 26.3.1", "known_error": "We have no test on the bands of thorium, whose masses depend strongly on the functional."}, "notes": ["A carrier's mass is the harmonic mean over directions.", "The distance to the next band is the least at one k-point, among the states within 0.1 eV of the edge.", "In reality an actinide's 5f bands are much changed by spin–orbit coupling and by correlation, which are left out, so the figures for any edge that is made of them are only a rough guide.", "Coordinates of k are in the reciprocal axes of the conventional cell.", "The remaining notes are on the crystal's structure and ground state.", "The gap in r²SCAN is typically 20 to 30% too narrow, by our tests."], "caution": "Some of these results are doubtful; see the notes after them.", "values": {"electron_mass_mₑ": 0.8, "electron_masses_by_direction_mₑ": {"at 3° from [101]": 0.59, "along b": 0.75, "along [10−1]": 1.4}, "electron_density_of_states_mass_mₑ": 1.1, "effective_density_of_conduction_states_at_300_K_per_cm3": 3.1e+19, "conduction_bottom_at": "zone-boundary point k = (0, 1, 0)", "distance_to_the_next_conduction_band_eV": 0.33, "hole_mass_mₑ": 1.3, "hole_masses_by_direction_mₑ": {"at 3° from [10−1]": 0.97, "at 6° from [101]": 1.3, "along b": 2.3}, "hole_density_of_states_mass_mₑ": 2.7, "effective_density_of_valence_states_at_300_K_per_cm3": 1.1e+20, "valence_top_at": "zone-boundary point k = (0, 0, 0.5)", "distance_to_the_next_valence_band_eV": 0.03}, "structure": {"cell": {"a": 6.934, "b": 11.975, "c": 6.598, "beta": 110.56}, "sites": [["Li", "2a", 0, 0, 0], ["Li", "2d", 0, 0.5, 0.5], ["Li", "4g", 0, 0.3381, 0], ["Th", "4h", 0, 0.167, 0.5], ["S", "4i", 0.2462, 0, 0.756], ["S", "8j", 0.2471, 0.1685, 0.2485]], "relaxed_in": "r²SCAN", "starting_structure": "a guess, made by putting other elements into another crystal's structure, and relaxing or resizing it with learned potentials"}, "ground_state": {"method": "r²SCAN", "program": "dft", "energy_above_hull_meV_per_atom": 38, "magnetic_order": "none"}, "notes_on_the_results": {"notes": ["A check of the slopes at some points suggests that the interpolation makes the holes about 7% too light."]}, "run_times": {"this_property": ["r²SCAN single point with band energies, 5 runs (12 atoms, 36 k-points): from 7 s (bands at 76 k-points) to 20 s (bands at 320 k-points) on 16 vCPUs (Intel Xeon), summing to 79 s.", "BoltzTraP2, band interpolation and Boltzmann transport (12 atoms, 8 bands, 589 irreducible k-points): 11 s on 4 vCPUs (AMD EPYC).", "Together these used 22 vCPU-minutes."]}}